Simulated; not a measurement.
{"formula": "FrF4", "space_group": "P2_1/c", "property": "electric field gradients and quadrupole couplings", "method": {"name": "r²SCAN", "program": "dft", "known_error": "In our tests on 74 crystals, 83 quadrupole couplings of various elements lay typically 10% from the measured ones, and within 25% four times in five, though small ones can be far off."}, "notes": ["The gradients are for atoms at rest. Vzz is the tensor's principal value of largest size. A site's number counts its element's sites in the structure's order.", "We haven't compared a gradient at Fr with measurement, so the known error doesn't cover it.", "The values leave out spin–orbit coupling.", "The remaining notes are on the crystal's structure and ground state.", "Nearly all the compounds of Fr from which the hull is built are copies of like elements' compounds, so a missing competing phase is likelier than usual.", "DFT overbinds the F₃⁻ ion. In our test of the free ion, F⁻ and F₂ bind by 1.03 eV in CCSD(T), but by 1.76 in r²SCAN and 1.24 in HSE06. So a crystal that holds it can seem more stable than it is, by about that difference for each ion. In our tests on three salts of Br₃⁻ and I₃⁻, which are measured from the solid halogens, r²SCAN and HSE06 differed by under 0.1 eV, against 0.6 to 0.7 for those of F₃⁻.", "The gap of a halide in r²SCAN is typically 25 to 35% too narrow, by our tests.", "With spin–orbit coupling a gap in r²SCAN is usually too narrow, so it needn't be nearer the real one than the gap without."], "structure": {"cell": {"a": 8.201, "b": 6.027, "c": 9.396, "beta": 111.86}, "sites": [["Fr", "4e", 0.2412, 0.1571, 0.2134], ["F", "4e", -0.0062, 0.2528, 0.8733], ["F", "4e", 0.1815, 0.6582, 0.087], ["F", "4e", 0.361, 0.5645, 0.0507], ["F", "4e", 0.4595, 0.6072, 0.5064]], "relaxed_in": "r²SCAN", "starting_structure": "a guess, made by putting other elements into another crystal's structure, with its cell estimated from like compounds, by learned potentials and a fit to DFT's volumes"}, "values": {"sites": {"Fr": {"Vzz_1e21_V_per_m2": 15.4, "asymmetry": 0.32}, "F1": {"Vzz_1e21_V_per_m2": 31.6, "asymmetry": 0.02, "Vzz_axis": "towards a neighbouring F"}, "F2": {"Vzz_1e21_V_per_m2": 57.1, "asymmetry": 0.01, "Vzz_axis": "towards a neighbouring F"}, "F3": {"Vzz_1e21_V_per_m2": 27.2, "asymmetry": 0.21, "Vzz_axis": "towards a neighbouring F"}, "F4": {"Vzz_1e21_V_per_m2": 56.9, "asymmetry": 0.0, "Vzz_axis": "towards a neighbouring F"}}}, "ground_state": {"method": "r²SCAN", "program": "dft", "energy_above_hull_meV_per_atom": 9, "magnetic_order": "none"}, "notes_on_the_results": {"notes": ["By Löwdin's projections, F1's p orbital along the axis of Vzz holds 1.44 electrons, and the two across it 1.99 each on average; F2's p orbital along the axis of Vzz holds 1.11 electrons, and the two across it 1.99 each on average; F4's p orbital along the axis of Vzz holds 1.10 electrons, and the two across it 1.99 each on average. These counts move charge from anions to cations, so they compare only between sites with like neighbours, and to about 0.03 electron. In our tests such counts followed large changes of a gradient, but not always those of about 10%.", "The remaining notes are on the crystal's structure and ground state.", "An estimate puts this formula's other structure higher. It rests on a stored DFT result in the DFT code's r²SCAN."]}, "run_times": {"this_property": ["r²SCAN single point with electric field gradients (20 atoms, 100 k-points): 25 s on 16 vCPUs (Intel Xeon).", "r²SCAN single point (20 atoms, 100 k-points): 29 s on 16 vCPUs (Intel Xeon).", "Together these used 14 vCPU-minutes."]}}